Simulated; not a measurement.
{"material": "P2₁/c Ca₃WO₆(001) on P6₃/m Ba₄Ta₂O₉(0001)", "family": "junctions of semiconductors and insulators", "design": {"substrate": "Ba4Ta2O9", "film": "Ca3WO6", "fit": 1}, "method": "One abrupt interface between two stoichiometric slabs in vacuum, at 0 K, with the film strained to the substrate. Indices are on the axes of each space group's standard setting. Each crystal was relaxed beforehand in r²SCAN+rVV10 in VASP. The learned potential PET-MAD ranked its faces and endings, and with D3 chose the arrangement, and but for magnetic metals and some other magnets set the film's thinning and inner displacements and each slab's far face, which DFT holds as they are. r²SCAN+rVV10 in our DFT code (PAW, 480 eV, dipole correction) relaxed up to 6 Å on each side of the interface, and the same atoms of each slab alone, for up to three pairs of endings. The values are those of the pair with the highest work of separation less the cost of its two cuts, which is the potential's less what the bare slabs gain in DFT. Band edges are those of the unstrained bulk crystals in HSE06, plus any spin–orbit shift from r²SCAN in VASP, lined up by the atoms' potentials in each slab's middle, and followed to the interface along any field there.", "check_against_measurements": {"summary": "The valence offsets were compared with published measurements on 103 pairs, whatever face was measured, and the conduction offsets on 40, many of them derived from measured gaps. They were 0.91 and 0.93 eV off (root mean square). Half of the valence offsets were within 0.38 eV, but 19 missed by over 1 eV, and the worst by 3.9 eV. Sorted afterwards, those with a face that is said to be made neutral by a partly filled plane, or with a warning of a field, did no better than predicting no change, and those with a gap of over 6 eV were about 1.2 eV off. The work and the dipole are unchecked. About a fifth of the library was added after this comparison: most of its magnets, ordered alloys and semimetals, every crystal of over 24 atoms, and those with Pr, Nd or a noble gas.", "properties": {"valence offset": {"bar": "missed, with a mean error in a change of 0.92 eV, against a bar of 0.35 and 1.76 for predicting no change", "least_change_taken_as_resolved": "0.95 eV"}, "conduction offset": {"bar": "missed, with a mean error in a change of 0.70 eV, against a bar of 0.35 and 1.42 for predicting no change", "least_change_taken_as_resolved": "0.95 eV"}}}, "warnings": ["Only those faces of Ba₄Ta₂O₉ that have small cells were tried, so it may have one of lower energy.", "Nothing tests how far the two crystals would react in time, or whether this interface could be grown. Other faces, endings or oxygen contents can give very different values."], "caution": "Some of these results are doubtful; see the notes after them.", "substrate": {"formula": "Ba4Ta2O9", "space_group": "P6_3/m", "lattice_lengths_A": [6.069, 6.069, 16.417], "face": "(0001)", "cells_in_the_ending": 2, "outer_planes_before_relaxing": "Ba, O₆ at 1.8 Å, Ba₂ at 2.2 Å, Ta₂ at 2.6 Å", "on_the_relaxed_bare_face": "each element's outermost atom lies at a depth of 0.0 Å for Ba, 1.3 Å for O and 2.3 Å for Ta", "hse06_gap_eV": 5.6, "r2scan_rvv10_gap_without_spin_orbit_coupling_eV": 4.56, "spin_orbit_coupling_included": true, "bare_ionisation_energy_eV": 4.29, "bare_electron_affinity_eV": -1.31}, "film": {"formula": "Ca3WO6", "space_group": "P2_1/c", "lattice_lengths_A": [5.518, 5.811, 9.664], "face": "(001)", "cells_in_the_ending": 1, "outer_planes_before_relaxing": "O₂, CaW at 0.6 Å, O₂ at 1.1 Å, Ca₂O at 2.5 Å", "on_the_relaxed_bare_face": "each element's outermost atom lies at a depth of 0.0 Å for O, 0.6 Å for Ca and 1.0 Å for W", "note": "The lattice lengths are the unstrained crystal's, and the bare levels the strained film's.", "hse06_gap_eV": 4.62, "r2scan_rvv10_gap_without_spin_orbit_coupling_eV": 3.63, "spin_orbit_coupling_included": true, "bare_ionisation_energy_eV": 7.01, "bare_electron_affinity_eV": 2.39}, "fit": "2 cells of Ca₃WO₆(001) on 2 of Ba₄Ta₂O₉(0001), with [010] along [11-20], in 63.8 Å² and 190 atoms; the film is strained by +4.4% and −4.7% in the plane and +0.5% along its normal", "values": {"valence_offset_eV": -0.39, "conduction_offset_eV": -1.38, "work_of_separation_J_per_m2": 1.09, "shortest_distance_across_A": 2.32, "interface_dipole_eV": 2.33, "alignment": "staggered (type II), with the lower conduction edge in Ca₃WO₆ and the higher valence edge in Ba₄Ta₂O₉"}, "standard_errors": {"work_of_separation_J_per_m2": 0.02, "valence_offset_eV": 0.36, "conduction_offset_eV": 0.36, "interface_dipole_eV": 0.12, "shortest_distance_across_A": 0.02}, "definitions": {"valence_offset_eV": "The film's valence edge less the substrate's.", "conduction_offset_eV": "The film's conduction edge less the substrate's.", "work_of_separation_J_per_m2": "The energy to part the interface into two relaxed slabs, with the film still strained.", "shortest_distance_across_A": "The shortest distance between an atom of the substrate and one of the film.", "interface_dipole_eV": "How far joining raises the film's levels against the substrate's, from where a common vacuum level puts them.", "standard_errors": "Rough allowances for tied endings, a field in a slab, charge in r²SCAN's bands or a semimetal's gap on the k-mesh. They aren't statistical, and leave out the method's own error."}, "search": ["the learned potential PET-MAD, with D3's dispersion, relaxed 64 placings of 2 pairs of endings, and has a work of separation of 1.12 J/m² for this one", "Ba₄Ta₂O₉(0001) is made neutral by a partly filled outer plane, and ends, before relaxing and in 2 cells of its face, in Ba, O₆ at 1.8 Å, Ba₂ at 2.2 Å, Ta₂ at 2.6 Å", "Ca₃WO₆ ends, before relaxing and in one cell of its face, in O₂, CaW at 0.6 Å, O₂ at 1.1 Å, Ca₂O at 2.5 Å"], "other_endings": ["in the same DFT with Ca₃WO₆ ending in Ca₂O, O at 0.4 Å, O₂ at 1.7 Å, CaW at 2.2 Å, which ranks 0.04 J/m² behind: valence offset +0.32 eV, conduction offset −0.66 eV, dipole +2.08 eV and work of separation 1.05 J/m², with a bare ionisation energy of 6.05 eV for Ca₃WO₆ and Ca–O nearest across (its joined cell's furthest atom, of Ca, moved 1.15 Å)", "another pair of endings ties with the first, in this ranking or in the potential's alone, so its values could have come first"], "bonding": "shortest distance across 2.32 Å (Ca–O, the film's atom first); contacts within 1.17 times their covalent radii and 0.7 Å of both atoms' shortest: Ca–O 6.3 per nm² at 2.32–2.71 Å, O–Ba 11.0 per nm² at 2.55–3.23 Å, Ca–Ba 1.6 per nm² at 3.19 Å", "structure": {"cell_A": [[6.069, 0.0, 0.0], [0.0, 10.513, 0.0], [0.0, 0.0, 57.6]], "symbols": "Ba O O O O O O Ba Ba Ta Ta Ba O O O Ba O O O Ta Ta Ba Ba O O O O O O Ba Ba O O O O O O Ba Ba Ta Ta Ba O O O Ba O O O Ta Ta Ba Ba O O O O O O Ba Ba O O O O O O Ba Ba Ta Ta Ba O O O Ba O O O Ta Ta Ba Ba O O O O O O Ba O Ca Ca O O O Ca W O O O Ca Ca O O O Ca W O O O Ca Ca O O O Ca W O O O Ca Ca O O O Ca W O O O Ca Ca O O O Ca W O O O Ca Ca O O O Ca W O O O Ca Ca O O O Ca W O O O Ca Ca O O O Ca W O O O Ca Ca O O O Ca W O O O Ca Ca O O O Ca W O O", "substrate_atoms": 90, "positions_from_the_learned_potential_A": [[0.04, 10.47, 6.84], [4.8, 9.13, 8.32], [2.01, 10.03, 8.16], [2.61, 7.18, 8.35], [1.55, 4.03, 8.38], [4.76, 4.54, 8.41], [5.71, 1.76, 8.33], [3.03, 1.91, 8.8], [0.04, 6.81, 8.67], [3.09, 8.76, 9.16], [6.05, 3.47, 9.18], [6.07, 0.0, 10.76], [1.6, 8.31, 10.63], [3.35, 10.29, 10.66], [4.21, 7.77, 10.66], [3.04, 5.26, 10.5], [4.61, 2.93, 10.7], [0.26, 5.0, 10.66], [1.18, 2.47, 10.69], [3.03, 8.76, 12.15], [-0.0, 3.5, 12.15], [3.03, 1.75, 12.6], [-0.0, 7.01, 12.6], [2.62, 7.12, 13.0], [4.66, 9.22, 13.0], [1.82, 9.94, 13.0], [5.65, 1.86, 13.0], [1.63, 3.97, 13.0], [4.85, 4.69, 13.0], [0.0, 0.0, 14.77], [3.03, 5.26, 14.77], [3.45, 3.39, 16.54], [1.4, 1.29, 16.54], [4.25, 0.57, 16.54], [0.42, 8.65, 16.54], [4.44, 6.55, 16.54], [1.21, 5.83, 16.54], [3.03, 8.76, 16.94], [-0.0, 3.5, 16.94], [3.03, 1.75, 17.39], [-0.0, 7.01, 17.39], [0.0, 0.0, 18.87], [4.49, 2.26, 18.87], [2.74, 0.23, 18.87], [1.87, 2.76, 18.87], [3.03, 5.26, 18.87], [1.46, 7.52, 18.87], [5.78, 5.49, 18.87], [4.9, 8.02, 18.87], [3.03, 1.75, 20.36], [-0.0, 7.01, 20.36], [3.03, 8.76, 20.81], [-0.0, 3.5, 20.81], [1.4, 1.29, 21.2], [4.25, 0.57, 21.2], [3.45, 3.39, 21.2], [4.44, 6.55, 21.2], [1.21, 5.83, 21.2], [0.42, 8.65, 21.2], [0.0, 0.0, 22.98], [3.03, 5.26, 22.98], [4.66, 9.22, 24.75], [1.82, 9.94, 24.75], [2.62, 7.12, 24.75], [1.63, 3.97, 24.75], [4.85, 4.69, 24.75], [5.65, 1.86, 24.75], [3.03, 1.75, 25.15], [-0.0, 7.01, 25.15], [3.04, 8.76, 25.6], [0.02, 3.49, 25.63], [0.06, 10.48, 27.08], [1.63, 8.22, 27.07], [3.29, 10.25, 27.11], [4.3, 7.82, 27.05], [3.05, 5.28, 26.94], [4.7, 3.01, 27.25], [0.29, 4.99, 27.13], [1.18, 2.41, 26.96], [3.12, 8.72, 28.57], [0.17, 3.43, 28.62], [3.15, 1.55, 29.03], [0.12, 7.09, 29.09], [2.9, 6.96, 29.17], [4.67, 9.37, 29.47], [1.73, 9.61, 29.53], [6.03, 1.73, 29.44], [1.98, 3.82, 29.0], [5.53, 4.65, 29.92], [3.07, 5.04, 30.79], [6.01, 0.73, 50.76], [5.29, 2.71, 50.42], [2.06, 0.26, 50.42], [3.0, 2.33, 50.44], [0.99, 3.67, 49.19], [3.6, 4.48, 48.97], [5.66, 0.14, 48.63], [2.66, 2.86, 48.65], [1.66, 1.26, 48.26], [4.36, 2.02, 48.13], [2.35, 3.4, 46.81], [3.09, 0.3, 46.7], [0.07, 2.68, 46.57], [5.35, 4.81, 46.43], [1.26, 1.02, 45.22], [4.67, 1.72, 45.02], [2.66, 2.78, 44.63], [5.7, 0.15, 44.63], [0.66, 3.85, 44.25], [4.06, 4.54, 44.05], [6.04, 0.75, 42.83], [5.28, 2.88, 42.69], [2.24, 5.29, 42.57], [3.0, 2.18, 42.44], [1.02, 3.63, 41.21], [3.68, 4.33, 41.01], [5.7, 0.13, 40.63], [2.66, 2.76, 40.63], [1.64, 1.19, 40.25], [4.31, 1.89, 40.06], [2.33, 3.34, 38.82], [3.09, 0.23, 38.69], [0.05, 2.63, 38.57], [5.36, 4.77, 38.44], [1.26, 0.97, 37.21], [4.66, 1.67, 37.05], [2.66, 2.68, 36.69], [5.67, 0.11, 36.61], [0.7, 3.85, 36.16], [4.07, 4.46, 36.12], [5.99, 0.73, 34.88], [5.29, 2.86, 34.71], [2.25, 5.17, 34.8], [3.11, 1.89, 34.5], [1.18, 3.82, 33.1], [3.8, 4.12, 33.29], [0.14, 10.44, 31.0], [2.53, 2.56, 32.9], [1.39, 1.22, 32.51], [3.54, 2.34, 31.44], [6.01, 5.98, 50.76], [5.29, 7.96, 50.42], [2.06, 5.52, 50.42], [3.0, 7.59, 50.44], [0.99, 8.92, 49.19], [3.6, 9.73, 48.97], [5.66, 5.4, 48.63], [2.66, 8.12, 48.65], [1.66, 6.52, 48.26], [4.36, 7.28, 48.13], [2.35, 8.65, 46.81], [3.09, 5.56, 46.7], [0.07, 7.94, 46.57], [5.35, 10.07, 46.43], [1.26, 6.28, 45.22], [4.67, 6.97, 45.02], [2.66, 8.04, 44.63], [5.7, 5.41, 44.63], [0.66, 9.11, 44.25], [4.06, 9.8, 44.05], [6.04, 6.0, 42.83], [5.28, 8.14, 42.69], [2.24, 0.04, 42.57], [3.0, 7.43, 42.44], [1.02, 8.88, 41.21], [3.68, 9.58, 41.01], [5.7, 5.39, 40.63], [2.66, 8.02, 40.63], [1.64, 6.45, 40.25], [4.31, 7.15, 40.06], [2.33, 8.6, 38.82], [3.09, 5.49, 38.69], [0.05, 7.89, 38.57], [5.36, 10.03, 38.44], [1.26, 6.23, 37.21], [4.63, 6.91, 37.05], [2.67, 8.05, 36.68], [5.67, 5.41, 36.62], [0.65, 9.06, 36.16], [4.05, 9.73, 36.01], [5.98, 6.04, 34.8], [5.3, 8.37, 34.41], [2.02, 10.41, 34.51], [2.77, 7.35, 34.49], [0.98, 8.96, 32.96], [3.55, 9.47, 32.9], [5.69, 5.43, 32.56], [2.58, 7.92, 32.78], [1.46, 6.7, 31.87], [4.13, 7.07, 32.13]], "relaxed_positions_A": [[0.04, 10.47, 6.84], [4.8, 9.13, 8.32], [2.01, 10.03, 8.16], [2.61, 7.18, 8.35], [1.55, 4.03, 8.38], [4.76, 4.54, 8.41], [5.71, 1.76, 8.33], [3.03, 1.91, 8.8], [0.04, 6.81, 8.67], [3.09, 8.76, 9.16], [6.05, 3.47, 9.18], [6.07, 0.0, 10.76], [1.6, 8.31, 10.63], [3.35, 10.29, 10.66], [4.21, 7.77, 10.66], [3.04, 5.26, 10.5], [4.61, 2.93, 10.7], [0.26, 5.0, 10.66], [1.18, 2.47, 10.69], [3.03, 8.76, 12.15], [0.0, 3.5, 12.15], [3.03, 1.75, 12.6], [0.0, 7.01, 12.6], [2.62, 7.12, 13.0], [4.66, 9.22, 13.0], [1.82, 9.94, 13.0], [5.65, 1.86, 13.0], [1.63, 3.97, 13.0], [4.85, 4.69, 13.0], [0.0, 0.0, 14.77], [3.03, 5.26, 14.77], [3.45, 3.39, 16.54], [1.4, 1.29, 16.54], [4.25, 0.57, 16.54], [0.42, 8.65, 16.54], [4.44, 6.55, 16.54], [1.21, 5.83, 16.54], [3.03, 8.76, 16.94], [0.0, 3.5, 16.94], [3.03, 1.75, 17.39], [0.0, 7.01, 17.39], [0.0, 0.0, 18.87], [4.49, 2.26, 18.87], [2.74, 0.23, 18.87], [1.87, 2.76, 18.87], [3.03, 5.26, 18.87], [1.46, 7.52, 18.87], [5.78, 5.49, 18.87], [4.9, 8.02, 18.87], [3.03, 1.75, 20.36], [0.0, 7.01, 20.36], [3.03, 8.76, 20.81], [0.0, 3.5, 20.81], [1.4, 1.29, 21.2], [4.25, 0.57, 21.2], [3.45, 3.39, 21.2], [4.44, 6.55, 21.2], [1.21, 5.83, 21.2], [0.42, 8.65, 21.2], [0.0, 0.0, 22.98], [3.03, 5.26, 22.98], [4.66, 9.22, 24.75], [1.82, 9.94, 24.75], [2.62, 7.12, 24.75], [1.63, 3.97, 24.75], [4.85, 4.69, 24.75], [5.65, 1.86, 24.75], [3.03, 1.75, 25.15], [0.0, 7.01, 25.15], [3.04, 8.76, 25.59], [0.02, 3.49, 25.62], [0.05, 10.48, 27.06], [1.63, 8.22, 27.07], [3.29, 10.24, 27.11], [4.31, 7.81, 27.04], [3.06, 5.27, 26.93], [4.7, 3.01, 27.25], [0.29, 4.99, 27.13], [1.18, 2.4, 26.96], [3.13, 8.71, 28.57], [0.17, 3.43, 28.61], [3.16, 1.54, 29.03], [0.12, 7.1, 29.08], [2.91, 6.95, 29.16], [4.68, 9.36, 29.46], [1.74, 9.59, 29.55], [6.03, 1.73, 29.43], [1.98, 3.8, 28.98], [5.53, 4.64, 29.93], [3.06, 5.03, 30.77], [6.01, 0.73, 50.75], [5.29, 2.71, 50.41], [2.06, 0.26, 50.41], [3.0, 2.33, 50.43], [0.99, 3.66, 49.17], [3.61, 4.47, 48.96], [5.67, 0.14, 48.62], [2.66, 2.86, 48.64], [1.66, 1.26, 48.25], [4.37, 2.02, 48.11], [2.35, 3.4, 46.8], [3.1, 0.3, 46.69], [0.07, 2.68, 46.56], [5.35, 4.81, 46.42], [1.26, 1.02, 45.21], [4.67, 1.71, 45.01], [2.67, 2.78, 44.62], [5.7, 0.15, 44.62], [0.66, 3.85, 44.24], [4.07, 4.54, 44.04], [6.04, 0.74, 42.82], [5.28, 2.88, 42.68], [2.24, 5.29, 42.56], [3.0, 2.18, 42.43], [1.02, 3.62, 41.2], [3.68, 4.33, 41.0], [5.7, 0.13, 40.62], [2.66, 2.76, 40.62], [1.65, 1.19, 40.24], [4.31, 1.89, 40.04], [2.33, 3.34, 38.81], [3.09, 0.23, 38.68], [0.05, 2.63, 38.56], [5.36, 4.77, 38.42], [1.26, 0.97, 37.2], [4.66, 1.67, 37.04], [2.66, 2.68, 36.67], [5.67, 0.11, 36.59], [0.7, 3.85, 36.16], [4.06, 4.46, 36.11], [5.99, 0.75, 34.87], [5.28, 2.86, 34.69], [2.26, 5.18, 34.77], [3.11, 1.88, 34.5], [1.18, 3.83, 33.1], [3.79, 4.12, 33.29], [0.13, 10.44, 30.99], [2.54, 2.56, 32.89], [1.38, 1.24, 32.5], [3.55, 2.34, 31.44], [6.01, 5.98, 50.75], [5.29, 7.96, 50.41], [2.06, 5.52, 50.41], [3.0, 7.59, 50.43], [0.99, 8.92, 49.17], [3.61, 9.73, 48.96], [5.67, 5.4, 48.62], [2.66, 8.12, 48.64], [1.66, 6.52, 48.25], [4.37, 7.28, 48.11], [2.35, 8.65, 46.8], [3.1, 5.56, 46.69], [0.07, 7.94, 46.56], [5.35, 10.07, 46.42], [1.26, 6.27, 45.21], [4.67, 6.97, 45.01], [2.67, 8.04, 44.62], [5.7, 5.41, 44.62], [0.66, 9.1, 44.24], [4.07, 9.8, 44.04], [6.04, 6.0, 42.82], [5.28, 8.14, 42.68], [2.24, 0.04, 42.56], [3.0, 7.43, 42.43], [1.02, 8.88, 41.2], [3.68, 9.58, 41.0], [5.7, 5.38, 40.62], [2.66, 8.02, 40.62], [1.65, 6.45, 40.24], [4.31, 7.15, 40.04], [2.33, 8.6, 38.81], [3.09, 5.48, 38.68], [0.05, 7.89, 38.56], [5.36, 10.03, 38.42], [1.26, 6.23, 37.2], [4.63, 6.91, 37.04], [2.67, 8.05, 36.66], [5.67, 5.41, 36.6], [0.64, 9.05, 36.15], [4.05, 9.73, 36.0], [5.97, 6.03, 34.79], [5.29, 8.35, 34.39], [2.02, 10.41, 34.49], [2.77, 7.38, 34.46], [0.98, 8.96, 32.96], [3.55, 9.49, 32.87], [5.69, 5.41, 32.52], [2.59, 7.93, 32.75], [1.46, 6.7, 31.86], [4.13, 7.06, 32.13]], "largest_force_eV_per_A": 0.017}, "notes_on_the_results": {"warnings": ["Ba₄Ta₂O₉'s bare levels, and so the dipole, are those of its partly filled plane, and may be far from a real surface's. So may the line-up, where the crystals hardly bond.", "The joined cell has rearranged, moving an atom of Ca in Ca₃WO₆ by 1.7 Å, and another search could end elsewhere.", "The crystals have begun to react or mix, and the values include that. These atoms have lost at least half of their shortest bonds to their own crystal, and are bonded to the other: 1 Ca of Ca₃WO₆ (from O to O)."]}, "run_times": ["structure search with the learned potential PET-MAD and D3 (190 atoms): 569 s on 16 vCPUs (AMD EPYC).", "r²SCAN+rVV10 potentials and edges of a bulk crystal in our DFT code, 2 runs (20 to 30 atoms): 9 to 10 s each on 16 vCPUs (AMD EPYC, Intel Xeon).", "HSE06 band edges of a bulk crystal in our DFT code, 2 runs (20 to 30 atoms): 14 to 21 s each on 60 vCPUs (AMD EPYC, Intel Xeon).", "r²SCAN+rVV10 relaxation of a slab in our DFT code, 5 runs (90 to 190 atoms): 86 to 796 s each on 16 vCPUs (AMD EPYC).", "r²SCAN+rVV10 single point of a slab in our DFT code, 5 runs (90 to 190 atoms): 43 to 278 s each on 16 vCPUs (AMD EPYC, Intel Xeon)."]}